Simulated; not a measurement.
{"series": "Local modes of O on a site of P paired with another defect, in zinc-blende InP", "what_changes": "the partner, with the pair's charge", "about": "These values are gathered from the members' own records, and the series may have further members that aren't given here. A pair of members is compared in the methods that have both. The methods disagree on it if two put it in opposite orders, each by more than any stated margin, and it's otherwise too close to tell if one is within that margin. Signs are counted likewise. A percentage is null where the mean size is within the margin. Agreement between methods doesn't show that they're right.", "quantities": [{"quantity": "the harmonic wavenumber of the highest local vibrational mode of the defect's light atoms and their neighbours, in cm⁻¹", "methods_and_checks": ["Plane-wave PAW DFT in VASP, by finite displacements, in cells of 64 to 224 sites. Each method relaxes the defect itself, on one fixed lattice. A mode counts as local only outside the host's phonon bands, so a defect with none may still vibrate faster than one whose mode lies in a gap between them. Another method's value is for the mode that is highest in r²SCAN, though it may not be that method's own highest. It's r²SCAN's value times their ratio, which may be from a smaller cell or fewer k-points. A small v is a vacancy. For modes of heavier atoms, r²SCAN passed a check against 45 measured lines in semiconductors, with none in an oxide. It found no mode for one. Its harmonic values of the rest were 2.0% off on average and 9% at worst, and its changes between defects in one host were 8% off, with the right sign in 269 of the 270 that were over 3%. HSE06 was about 2% off, and PBEsol and RPBE 3 to 4% too low."], "members": [{"member": "O_P–v_In(-2)", "note": "In r²SCAN it lies 21% above the host's phonon bands. The light atom with the largest share is O (92%), which is nearest to In at 2.19 Å and In at 2.19 Å.", "r²SCAN": 413.0, "HSE06": 418.0, "PBEsol": 394.0, "RPBE": 398.0}, {"member": "Be_In–O_P(+2)", "note": "In r²SCAN it lies 206% above the host's phonon bands. The light atom with the largest share is O (56%), which is nearest to Be at 1.49 Å and P at 1.60 Å.", "r²SCAN": 1043.0, "HSE06": 1064.0, "PBEsol": 1042.0, "RPBE": 985.0}, {"member": "O_P–O_P(+2)", "note": "In r²SCAN it lies 22% above the host's phonon bands. The light atom with the largest share is O (47%), which is nearest to In at 2.19 Å and In at 2.22 Å. Its form may be metastable in r²SCAN.", "r²SCAN": 418.0, "HSE06": 429.0, "PBEsol": 401.0}, {"member": "O_P–O_P(0)", "note": "In r²SCAN it lies 17% above the host's phonon bands. The light atom with the largest share is O (51%), which is nearest to In at 2.20 Å and In at 2.23 Å.", "r²SCAN": 400.0, "HSE06": 405.0, "PBEsol": 378.0, "RPBE": 386.0}, {"member": "Mg_In–O_P(0)", "note": "In r²SCAN it lies 5% above the host's phonon bands, but so near them that the longest longitudinal optical waves, which the cell lacks, may reach it. The light atom with the largest share is O (62%), which is nearest to Mg at 2.11 Å and In at 2.37 Å.", "r²SCAN": 358.0, "HSE06": 356.0, "PBEsol": 354.0, "RPBE": 371.0}, {"member": "O_P–Si_In(+2)", "note": "In r²SCAN it lies 154% above the host's phonon bands. The light atom with the largest share is O (63%), which is nearest to Si at 1.62 Å and In at 2.27 Å.", "r²SCAN": 867.0, "HSE06": 888.0, "PBEsol": 850.0, "RPBE": 816.0}, {"member": "O_P–Si_In(0)", "note": "In r²SCAN it lies 158% above the host's phonon bands. The light atom with the largest share is O (63%), which is nearest to Si at 1.62 Å and In at 2.27 Å.", "r²SCAN": 882.0, "HSE06": 903.0, "PBEsol": 836.0, "RPBE": 831.0}, {"member": "O_P–P_In(+1)", "note": "In r²SCAN it lies 27% above the host's phonon bands. The light atom with the largest share is O (93%), which is nearest to In at 2.17 Å and In at 2.17 Å.", "r²SCAN": 433.0, "HSE06": 439.0, "PBEsol": 421.0, "RPBE": 414.0}, {"member": "O_P–P_In(+3)", "note": "In r²SCAN it lies 216% above the host's phonon bands. The light atom with the largest share is O (64%), which is nearest to P at 1.51 Å.", "r²SCAN": 1079.0, "HSE06": 1114.0, "PBEsol": 1068.0, "RPBE": 1025.0}, {"member": "Cd_In–O_P(0)", "note": "In r²SCAN it lies 14% above the host's phonon bands. The light atom with the largest share is O (90%), which is nearest to In at 2.21 Å and In at 2.21 Å. Its form may be metastable in r²SCAN.", "r²SCAN": 389.0, "HSE06": 399.0, "PBEsol": 382.0, "RPBE": 359.0}, {"member": "O_P–Sn_In(0)", "note": "In r²SCAN it lies 23% above the host's phonon bands. The light atom with the largest share is O (91%), which is nearest to In at 2.18 Å and In at 2.18 Å.", "r²SCAN": 419.0, "HSE06": 417.0, "PBEsol": 395.0, "RPBE": 398.0}], "agreement": {"margin": 10.0, "all methods": {"on_each_member's_sign": {"agree": 11, "disagree": 0}, "on_each_pair's_order": {"agree": 48, "disagree": 2, "too_close_to_tell": 5}}, "HSE06 against r²SCAN": {"on_each_member's_sign": {"agree": 11, "disagree": 0}, "on_each_pair's_order": {"agree": 50, "disagree": 0, "too_close_to_tell": 5}, "mean_difference": 11.9, "mean_absolute_difference_as_percent_of_the_mean_size": 2.1, "mean_absolute_difference_in_changes_between_members_as_percent_of_their_mean_size": 4.2}, "PBEsol against r²SCAN": {"on_each_member's_sign": {"agree": 11, "disagree": 0}, "on_each_pair's_order": {"agree": 50, "disagree": 1, "too_close_to_tell": 4}, "mean_difference": -16.4, "mean_absolute_difference_as_percent_of_the_mean_size": 2.7, "mean_absolute_difference_in_changes_between_members_as_percent_of_their_mean_size": 4.3}, "RPBE against r²SCAN": {"on_each_member's_sign": {"agree": 10, "disagree": 0}, "on_each_pair's_order": {"agree": 43, "disagree": 1, "too_close_to_tell": 1}, "mean_difference": -30.0, "mean_absolute_difference_as_percent_of_the_mean_size": 5.2, "mean_absolute_difference_in_changes_between_members_as_percent_of_their_mean_size": 8.1}}}]}